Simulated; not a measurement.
{"reaction": "Ti(NH2)3Br + NH3 → Ti(NH2)4 + HBr", "what": "Protolysis in the gas: the NH2 of NH3 takes the place of Br on Ti, and that leaves with its H.", "about": "One reaction of two uncharged molecules in the gas. The first is a precursor for atomic layer or chemical vapour deposition, a fragment of one or the product of its earlier exchanges, and the other a co-reactant, etchant, by-product or radical that it may meet. Such reactions run where doses overlap, and are only analogues of those on a surface. The reaction was listed by rule, so the same pair may react faster in another way, and its molecules may never have been made. Each is taken as a monomer, though some, such as BH3 and many of Al's, dimerise. Formulas show which atoms are joined, and no multiple bonds.", "method": {"program": "PySCF 2.15.1, in Gaussian basis sets with density fitting. Elements beyond Kr have scalar-relativistic core potentials, and lighter ones no relativity.", "search": "The learned potential OrbMol-v2 searched each molecule's shapes, conformers and spins. It sought the path from random guesses with the bonds half made, and by drawing the free molecules together, and followed each saddle down on both sides. Isomers of one complex are taken to interconvert freely.", "structures": "The lowest few forms of each molecule and the lowest path's saddles were relaxed in ωB97X-D3(BJ), in def2-TZVP with def2-SVP on C and H. So were that path's intermediates, and the reactants' complex and the deepest one where the potential binds them by over 34 kJ/mol, in one whole spin. That functional also gave the harmonic vibrations (by finite differences), the dipoles, the Mayer bond orders and the Hirshfeld charges, whose free atoms are spherical, spin-restricted Hartree–Fock ones.", "energies": "Single points on those structures in def2-TZVPD, with no counterpoise correction. ωB97M-V is the main method, and each molecule has the spin that is lowest in it. Open shells are unrestricted, and so is a singlet saddle, pair's complex or molecule with a partly filled d shell, where ωB97X-D3(BJ) finds that lower. Those states were tested for stability only in that functional, from which the others start. The d⁰ molecules of Cr, Ru and Os were tested too, unless a doubt says otherwise, but are taken as open shells only where all four functionals prefer that by 8 kJ/mol or more, since exact exchange favours it. Other singlet molecules are restricted and untested. r²SCAN has no exact exchange, and usually puts barriers too low. Spin–orbit coupling is left out, but for the levels of free O, OH and halogen atoms, which are from separate first-order PBE0 runs in our DFT code.", "CCSD(T)": "On restricted Hartree–Fock orbitals with a frozen core, in def2-TZVPP, plus MP2's change on going to def2-QZVPP. It isn't extrapolated to a complete basis. Transition metals' outer s and p shells, and the d shells of Ga to Br and In to I, are correlated in these valence bases with no counterpoise correction, which overbinds their saddles and complexes (by up to 26 kJ/mol, or 39%, in a few tests in MP2).", "thermal_terms": "Ideal gases at 1 bar, of rigid rotors with unscaled harmonic vibrations, each in one conformer. The entropy of modes under about 100 cm⁻¹ is damped by Grimme's formula. All the methods share these terms.", "rates": "Transition-state theory from the free reactants over each saddle, with Eckart's tunnelling. That is in series with their meeting, as hard spheres 5 Å across, and with the products' parting, by detailed balance with such a meeting (or for a single product, with its falling apart at kT/h). They're forward rates, in the limit of high pressure, with any complex in a steady state. An error of 10 kJ/mol changes one eightfold at 300 °C. The shared entropies' error can be tenfold too, and isn't in the spread."}, "known_errors": ["Against measurements on small molecules, ωB97M-V missed three of our five marks. Its reaction enthalpies are off by 7 kJ/mol on average (8%) in 27 cases with no transition metal, which passed, and by 20 (24%) in 14 with one, which missed. Its 16 rates of abstraction are off threefold on average, which passed. Its 12 other rates are off twentyfold, and their changes between like cases by 106%, which missed. The worst are its only two of transition metals: Ti(NMe2)4 with NH3 is ten million times too slow, for no known reason, and Fe(CO)4 with H2, which changes spin, 20,000 times too fast. Its 20 activation energies are off by 7 kJ/mol (42%), which missed. In that order CCSD(T), which lacks that Ti case, is off by 6%, 16%, elevenfold, eightfold and 21%. Four more cases have no calculated rate. Nearly all the rates are of silanes and germanes, and none is of Mo, W, Ru, Rh or Ir, nor of an exchange between centres, a silylation, an addition to an oxo or a transfer of O.", "In 47 random cases with a rate, most of them small, a separate search from other random starts gave one over ten times higher in 1 (2%), by 300,000 times, and over ten times lower in 2.", "DFT refines only the potential's lowest saddle for a stage, unless that fails. "], "molecules": {"Ti(NH2)3Br": {"spin": "singlet", "reacting_bonds": ["Ti–Br 2.39 Å, order 0.95"], "dipole_D": 3.29, "symmetry_number": 3}, "NH3": {"spin": "singlet", "reacting_bonds": ["H–N 1.01 Å, order 1.00"], "dipole_D": 1.7, "symmetry_number": 3}, "Ti(NH2)4": {"spin": "singlet", "reacting_bonds": ["Ti–N 1.89 Å, order 1.06"], "dipole_D": 0.0, "symmetry_number": 2}, "HBr": {"spin": "singlet", "reacting_bonds": ["H–Br 1.42 Å, order 0.99"], "dipole_D": 0.95, "symmetry_number": 1}}, "reaction_enthalpy_at_298_K_kJ_mol": {"ωB97M-V": 100.0, "PW6B95-D3(BJ)": 106.5, "PBE0-D3(BJ)": 106.9, "r²SCAN-D4": 108.2, "CCSD(T)": 103.7, "range": "8.2 kJ/mol, 8% of their mean size", "signs": "agree"}, "of_which_zero_point_kJ_mol": -13.7, "reaction_entropy_at_298_K_J_mol_K": 4.8, "ωB97M-V_reaction_free_energy_at_1_bar_kJ_mol": {"100 °C": 98.1, "200 °C": 97.2, "300 °C": 96.0, "400 °C": 94.6}, "paths": [{"whole_spin": "singlet", "tries": 76, "path": "The lowest found. A lower one may exist.", "stages": [{"no_barrier": "On the potential the free products can fall together into the reactants' complex with no barrier. ωB97X-D3(BJ) single points at 20 places on that approach, from +2 to -168 kJ/mol over those molecules in their lowest spins, show none over 4 kJ/mol, though one between two of them wouldn't show, and that functional and basis tend to bind more than ωB97M-V does."}], "lowest_complexes_found": [{"what": "the reactants' complex", "enthalpy_over_the_free_reactants_at_298_K_kJ_mol": {"ωB97M-V": -41.0, "PW6B95-D3(BJ)": -37.8, "PBE0-D3(BJ)": -37.9, "r²SCAN-D4": -37.3, "range": "3.7 kJ/mol, 10% of their mean size", "signs": "agree"}, "entropy_at_298_K_J_mol_K": -135.8, "parting": ["Ti–Br 2.46 Å, order 0.83", "H–N 1.02 Å, order 0.97"], "forming": ["Ti–N 2.34 Å, order 0.30", "H–Br 3.04 Å, order 0.00"], "charge_on_the_first_reactants_atoms_e": -0.23}]}], "rates": {"no_saddle": "The methods enter only by the reaction's free energy, so their agreement says nothing of the rate's error.", "°C": [100, 200, 300, 400], "log10_rate_constant_cm3_per_molecule_and_s": {"ωB97M-V": [-23.2, -20.2, -18.1, -16.7], "PW6B95-D3(BJ)": [-24.1, -20.9, -18.7, -17.2], "PBE0-D3(BJ)": [-24.2, -20.9, -18.8, -17.2], "r²SCAN-D4": [-24.4, -21.1, -18.9, -17.3], "CCSD(T)": [-23.7, -20.6, -18.5, -17.0], "range": [1.2, 0.9, 0.8, 0.6]}, "ωB97M-V_log10_chance_per_collision": [-14.0, -11.0, -9.0, -7.6], "ωB97M-V_limited_at_300_°C_by": "the products' parting, so this is only a ceiling, and the need to line up can make the real rate far lower"}, "run_times": ["search over shapes, conformers and spins, with the learned potential OrbMol-v2, 4 runs (2 to 13 atoms): 12 to 48 s each on 4 vCPUs (AMD EPYC).", "ωB97X-D3(BJ) relaxations and vibrations, and single points in four functionals, in PySCF, 2 runs (11 to 13 atoms): 379 to 834 s each on 8 vCPUs (AMD EPYC, Intel Xeon).", "ωB97X-D3(BJ) relaxations and vibrations, and single points in four functionals, in PySCF, 2 runs (2 to 4 atoms): 10 to 16 s each on 4 vCPUs (AMD EPYC).", "search for a reaction's path, with the learned potential OrbMol-v2 (15 atoms): 475 s on 16 vCPUs (AMD EPYC).", "ωB97X-D3(BJ) single points along a path, in PySCF (15 atoms): 291 s on 8 vCPUs (AMD EPYC).", "ωB97X-D3(BJ) relaxation of a complex, its vibrations, and single points in four functionals, in PySCF (15 atoms): 733 s on 8 vCPUs (AMD EPYC).", "CCSD(T) in a triple-zeta basis, and MP2 in that and a quadruple-zeta one, in PySCF, 2 runs (11 to 13 atoms): 886 to 1,329 s each on 16 vCPUs (AMD EPYC).", "CCSD(T) in a triple-zeta basis, and MP2 in that and a quadruple-zeta one, in PySCF, 2 runs (2 to 4 atoms): 6 to 8 s each on 4 vCPUs (AMD EPYC)."]}